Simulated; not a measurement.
{"formula": "Fr3MoS4", "space_group": "Pmmn", "property": "relaxed structure and formation energy", "method": {"name": "r²SCAN+rVV10", "program": "dft", "known_error": "On compounds with a large volume per atom in our tests, it missed measured formation enthalpies by 0.06 eV per atom and volumes by 1.7% on average."}, "notes": ["The values with spin–orbit coupling rest on a further run, with no atom moved and the spins started along c. All the others leave it out.", "The hull is built from a list of measured and predicted phases of these elements, in the same method. Most of those were relaxed by a learned potential and then loosely by DFT, which in a few left the potential's cell as it was.", "The states at the Fermi level are averaged over about 0.1 eV.", "A label such as Fr1 counts that element's sites, in the structure's order.", "Nearly all the compounds of Fr from which the hull is built are copies of like elements' compounds, so a missing competing phase is likelier than usual.", "Francium has no stable isotope, so this crystal is radioactive.", "r²SCAN+rVV10 can give a metal moments that are too large, or that the real one lacks, and can choose the wrong order."], "caution": "Some of these results are doubtful; see the notes after them.", "values": {"formation_energy_eV_per_atom": -1.171, "energy_above_hull_meV_per_atom": 0, "band_gap_eV": 0.0, "states_at_fermi_level_per_eV_per_atom": 0.4, "unenhanced_sommerfeld_coefficient_mJ_per_K2_per_mol_of_atoms": 0.94, "density_g_per_cm3": 5.16, "volume_Å3_per_atom": 35.93, "magnetic_order": "ferromagnetic", "kind_of_order_is_decided_in_this_method": false, "net_moment_μB_per_formula_unit": 1.0, "formation_energy_with_spin_orbit_eV_per_atom": -1.173, "band_gap_with_spin_orbit_eV": 0.0, "states_at_fermi_level_with_spin_orbit_per_eV_per_atom": 0.41, "dimensions_of_bonding": 3, "is_polar": false, "nearest_neighbours_Å": {"Mo–S": 2.22, "Fr–S": 3.52}, "neighbours": {"Fr1": "8 S (2 at 3.60, 2 at 3.77 and 4 at 4.26 Å) and 2 Fr at 4.12 Å [2 more S at 4.57 Å]", "Fr2": "8 S at 3.52 to 4.17 Å, 1 Mo at 3.99 Å and 1 Fr at 4.12 Å", "Mo": "4 S (2 at 2.22 and 2 at 2.24 Å) [MoS₄ tetrahedron, angles 106 to 114°]", "S1": "1 Mo at 2.24 Å and 7 Fr at 3.52 to 4.26 Å", "S2": "1 Mo at 2.22 Å and 5 Fr (2 at 3.53, 1 at 3.60 and 2 at 3.63 Å)"}, "lowest_mixture_of_other_formulas": [{"formula": "Fr2MoS4", "space_group": "Pnma", "share_of_atoms": 0.673, "formation_energy_eV_per_atom": -1.15, "structure_is_by_analogy": true}, {"formula": "Fr2S", "space_group": "Pnma", "share_of_atoms": 0.26, "formation_energy_eV_per_atom": -1.187, "structure_is_by_analogy": true}, {"formula": "FrMo3S3", "space_group": "P6_3/m", "share_of_atoms": 0.067, "formation_energy_eV_per_atom": -0.951, "structure_is_by_analogy": true}], "energy_above_that_mixture_meV_per_atom": -25}, "structure": {"origin_choice": 2, "cell": {"a": 6.83, "b": 11.267, "c": 7.472}, "sites": [["Fr", "2a", 0.25, 0.25, 0.086], ["Fr", "4e", 0.25, 0.5024, 0.6871], ["Mo", "2b", 0.25, 0.75, 0.3049], ["S", "4e", 0.25, 0.5824, 0.1423], ["S", "4f", 0.0092, 0.25, 0.5153]], "relaxed_in": "r²SCAN+rVV10", "before_relaxation": {"source": "a guess, made by putting other elements into another crystal's structure, with its cell estimated from like compounds, by learned potentials and a fit to DFT's volumes", "space_group": "Pmn2_1", "cell": {"a": 13.65, "b": 6.94, "c": 6.593}, "sites": [["Fr", "2a", 0, 0.1146, 0], ["Fr", "4b", 0.2462, 0.7214, 0.0528], ["Mo", "2a", 0, 0.6426, 0.6334], ["S", "2a", 0, 0.3451, 0.4963], ["S", "2a", 0, 0.6037, 0.9746], ["S", "4b", 0.1415, 0.8018, 0.5524]]}}, "notes_on_the_results": {"notes": ["DFT reaches this structure both by itself and after a learned potential has taken the relaxation's first steps. No distortion of lower symmetry was looked for, except any that an order of spins or orbitals brings, so the crystal may be unstable against one.", "The crystal's relaxation began in space group Pmn2_1 with 16 atoms in the primitive cell, and ended within 0.03 Å of the higher symmetry of space group Pmmn.", "The formation energy is relative to bcc Fr (a calculated form, as the solid has never been made), bcc Mo and orthorhombic S₈.", "No other structure of this formula was found to lie lower.", "The magnetic order is undecided, since the lowest states are too close to rank with confidence."]}, "run_times": {"relaxation_and_ground_state": ["The learned potential PET-MAD, first guess at the structure, which DFT may not use (16 atoms): 18 s on 4 vCPUs (Intel Xeon).", "r²SCAN+rVV10 single point, with its SCF unconverged (16 atoms, 18 k-points, spin-polarised): 20 min on 4 vCPUs (Intel Xeon).", "r²SCAN+rVV10 single point, 21 runs: from 22 s (16 atoms, 64 k-points, spin-polarised, light settings) to 4.3 min (16 atoms, 18 k-points, spin-polarised) on 16 vCPUs, summing to 37 min.", "r²SCAN+rVV10 single point (16 atoms, 18 k-points, spin-polarised): 5.8 min on 4 vCPUs (Intel Xeon).", "r²SCAN+rVV10 relaxation, 8 runs (spin-polarised): from 1.7 min (16 atoms, 150 k-points, 2 steps) to 2.5 h (64 atoms, 18 k-points, 12 steps) on 16 vCPUs, summing to 4.0 h.", "r²SCAN+rVV10 relaxation (64 atoms, 48 k-points, spin-polarised, 2 steps): 60 min on 32 vCPUs (Intel Xeon).", "r²SCAN+rVV10 single point with band energies, 2 runs (16 atoms, 192 k-points, spin-polarised): 2.5 min (bands at 11 k-points) and 7.2 min (bands at 107 k-points) on 16 vCPUs.", "r²SCAN+rVV10 single point with density of states (16 atoms, 54 k-points, 432-point k-mesh for the density of states, spin-polarised): 4.0 min on 16 vCPUs (Intel Xeon).", "r²SCAN+rVV10+SOC single point with density of states (16 atoms, 54 k-points, 432-point k-mesh for the density of states): 24 min on 16 vCPUs (Intel Xeon).", "Together these used 117 vCPU-hours."]}}